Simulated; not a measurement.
{"material": "Pnma YCuS₂(100) on Pna2₁ ZnCl₂(010)", "family": "junctions of semiconductors and insulators", "design": {"substrate": "ZnCl2", "film": "YCuS2", "fit": 1}, "method": "One abrupt interface between two stoichiometric slabs in vacuum, at 0 K, with the film strained to the substrate. Indices are on the axes of each space group's standard setting. Each crystal was relaxed beforehand in r²SCAN+rVV10 in VASP. The learned potential PET-MAD ranked its faces and endings, and with D3 chose the arrangement, and but for magnetic metals and some other magnets set the film's thinning and inner displacements and each slab's far face, which DFT holds as they are. r²SCAN+rVV10 in our DFT code (PAW, 480 eV, dipole correction) relaxed up to 6 Å on each side of the interface, and the same atoms of each slab alone, for up to three pairs of endings. The values are those of the pair with the highest work of separation less the cost of its two cuts, which is the potential's less what the bare slabs gain in DFT. Band edges are those of the unstrained bulk crystals in HSE06, plus any spin–orbit shift from r²SCAN in VASP, lined up by the atoms' potentials in each slab's middle, and followed to the interface along any field there.", "check_against_measurements": {"summary": "The valence offsets were compared with published measurements on 103 pairs, whatever face was measured, and the conduction offsets on 40, many of them derived from measured gaps. They were 0.91 and 0.93 eV off (root mean square). Half of the valence offsets were within 0.38 eV, but 19 missed by over 1 eV, and the worst by 3.9 eV. Sorted afterwards, those with a face that is said to be made neutral by a partly filled plane, or with a warning of a field, did no better than predicting no change, and those with a gap of over 6 eV were about 1.2 eV off. The work and the dipole are unchecked. About a fifth of the library was added after this comparison: most of its magnets, ordered alloys and semimetals, every crystal of over 24 atoms, and those with Pr, Nd or a noble gas.", "properties": {"valence offset": {"bar": "missed, with a mean error in a change of 0.92 eV, against a bar of 0.35 and 1.76 for predicting no change", "least_change_taken_as_resolved": "0.95 eV"}, "conduction offset": {"bar": "missed, with a mean error in a change of 0.70 eV, against a bar of 0.35 and 1.42 for predicting no change", "least_change_taken_as_resolved": "0.95 eV"}}}, "warnings": ["Nothing tests how far the two crystals would react in time, or whether this interface could be grown. Other faces, endings or oxygen contents can give very different values."], "substrate": {"formula": "ZnCl2", "space_group": "Pna2_1", "lattice_lengths_A": [6.367, 7.531, 6.056], "face": "(010)", "cells_in_the_ending": 1, "outer_planes_before_relaxing": "ZnCl₂, ZnCl₂ at 1.9 Å", "on_the_relaxed_bare_face": "each element's outermost atom lies at a depth of 0.0 Å for Cl and 0.8 Å for Zn", "hse06_gap_eV": 5.57, "r2scan_rvv10_gap_without_spin_orbit_coupling_eV": 4.61, "spin_orbit_coupling_included": true, "bare_ionisation_energy_eV": 9.08, "bare_electron_affinity_eV": 3.51}, "film": {"formula": "YCuS2", "space_group": "Pnma", "lattice_lengths_A": [13.398, 3.93, 6.229], "face": "(100)", "cells_in_the_ending": 1, "outer_planes_before_relaxing": "S, Y at 0.9 Å, CuS at 2.2 Å", "on_the_relaxed_bare_face": "each element's outermost atom lies at a depth of 0.0 Å for S, 1.0 Å for Y and 2.1 Å for Cu", "note": "The lattice lengths are the unstrained crystal's, and the bare levels the strained film's.", "hse06_gap_eV": 2.65, "r2scan_rvv10_gap_without_spin_orbit_coupling_eV": 1.89, "spin_orbit_coupling_included": true, "bare_ionisation_energy_eV": 6.2, "bare_electron_affinity_eV": 3.55}, "fit": "3 cells of YCuS₂(100) on 2 of ZnCl₂(010), with [001] along [100], in 77.1 Å² and 132 atoms; the film is strained by +2.7% and +2.2% in the plane and −2.4% along its normal", "values": {"valence_offset_eV": 1.98, "conduction_offset_eV": -0.93, "work_of_separation_J_per_m2": 0.8, "shortest_distance_across_A": 2.24, "interface_dipole_eV": -0.89, "alignment": "straddling (type I), with the lower conduction edge in YCuS₂ and the higher valence edge in YCuS₂"}, "standard_errors": {"work_of_separation_J_per_m2": 0.01, "valence_offset_eV": 0.26, "conduction_offset_eV": 0.26, "interface_dipole_eV": 0.24}, "definitions": {"valence_offset_eV": "The film's valence edge less the substrate's.", "conduction_offset_eV": "The film's conduction edge less the substrate's.", "work_of_separation_J_per_m2": "The energy to part the interface into two relaxed slabs, with the film still strained.", "shortest_distance_across_A": "The shortest distance between an atom of the substrate and one of the film.", "interface_dipole_eV": "How far joining raises the film's levels against the substrate's, from where a common vacuum level puts them.", "standard_errors": "Rough allowances for tied endings, a field in a slab, charge in r²SCAN's bands or a semimetal's gap on the k-mesh. They aren't statistical, and leave out the method's own error."}, "search": ["the learned potential PET-MAD, with D3's dispersion, relaxed 32 placings of 2 pairs of endings, and has a work of separation of 0.83 J/m² for this one", "ZnCl₂ ends, before relaxing and in one cell of its face, in ZnCl₂, ZnCl₂ at 1.9 Å", "YCuS₂ ends, before relaxing and in one cell of its face, in S, Y at 0.9 Å, CuS at 2.2 Å"], "other_endings": ["in the same DFT with ZnCl₂ ending in another arrangement of the same planes, which ranks 0.03 J/m² behind: valence offset +2.50 eV, conduction offset −0.42 eV, dipole −0.42 eV and work of separation 0.79 J/m², with a bare ionisation energy of 9.12 eV for ZnCl₂ and S–Zn nearest across (its joined cell's furthest atom, of Cl, moved 1.22 Å; less sure, for a rearranged joined cell)", "another pair of endings ties with the first, in this ranking or in the potential's alone, so its values could have come first"], "bonding": "shortest distance across 2.24 Å (S–Zn, the film's atom first); contacts within 1.17 times their covalent radii and 0.7 Å of both atoms' shortest: S–Zn 2.6 per nm² at 2.24–2.25 Å, Y–Cl 3.9 per nm² at 2.60–2.92 Å", "structure": {"cell_A": [[0.0, 6.367, 0.0], [-12.112, 0.0, 0.0], [0.0, 0.0, 50.4]], "symbols": "Cl Cl Zn Zn Cl Cl Cl Cl Zn Zn Cl Cl Cl Cl Zn Zn Cl Cl Cl Cl Zn Zn Cl Cl Cl Cl Zn Zn Cl Cl Cl Cl Zn Zn Cl Cl Cl Cl Zn Zn Cl Cl Cl Cl Zn Zn Cl Cl Cl Cl Zn Zn Cl Cl Cl Cl Zn Zn Cl Cl S Y Cu S S Cu Y S S Y Cu S S Cu Y S S Y Cu S S Cu Y S S Y Cu S S Cu Y S S Y Cu S S Cu Y S S Y Cu S S Cu Y S S Y Cu S S Cu Y S S Y Cu S S Cu Y S S Y Cu S S Cu Y S", "substrate_atoms": 60, "positions_from_the_learned_potential_A": [[-2.13, 2.83, 6.57], [-5.19, 0.46, 6.81], [-3.11, 1.14, 7.34], [-12.1, 5.84, 8.67], [-2.26, 5.9, 8.68], [-5.28, 3.71, 8.77], [-5.29, 0.52, 10.56], [-2.28, 2.72, 10.62], [-12.11, 2.66, 10.62], [-3.04, 3.72, 12.51], [-5.31, 3.65, 12.53], [-2.27, 5.86, 12.53], [-2.27, 2.67, 14.38], [-5.31, 0.46, 14.39], [-3.04, 0.54, 14.4], [-0.01, 5.83, 16.28], [-2.28, 5.9, 16.29], [-5.3, 3.69, 16.3], [-5.3, 0.51, 18.14], [-2.28, 2.72, 18.15], [-0.01, 2.64, 18.17], [-3.04, 3.69, 20.04], [-5.31, 3.68, 20.05], [-2.23, 5.81, 19.97], [-2.35, 2.6, 21.94], [-5.36, 0.51, 21.76], [-3.11, 0.47, 21.76], [-0.35, 0.22, 23.98], [-2.42, 5.6, 23.56], [-5.26, 4.16, 24.3], [-8.19, 2.83, 6.57], [-11.25, 0.46, 6.81], [-9.16, 1.14, 7.34], [-6.05, 5.84, 8.67], [-8.32, 5.9, 8.68], [-11.33, 3.71, 8.77], [-11.35, 0.52, 10.56], [-8.33, 2.72, 10.62], [-6.06, 2.66, 10.62], [-9.1, 3.72, 12.51], [-11.37, 3.65, 12.53], [-8.33, 5.86, 12.53], [-8.33, 2.67, 14.38], [-11.37, 0.46, 14.39], [-9.1, 0.54, 14.4], [-6.07, 5.83, 16.28], [-8.34, 5.9, 16.29], [-11.36, 3.69, 16.3], [-11.36, 0.51, 18.14], [-8.34, 2.72, 18.15], [-6.07, 2.64, 18.17], [-9.09, 3.68, 20.08], [-11.37, 3.69, 20.04], [-8.47, 5.86, 20.15], [-8.28, 2.62, 21.93], [-11.41, 0.86, 22.06], [-9.16, 0.51, 22.08], [-5.89, 6.36, 23.89], [-8.07, 5.66, 23.7], [-11.21, 4.72, 24.26], [-3.16, 4.61, 43.83], [-1.14, 3.37, 42.77], [-3.15, 5.6, 41.78], [-3.16, 1.6, 41.68], [-1.14, 4.8, 40.55], [-1.14, 0.79, 40.59], [-3.16, 3.19, 39.38], [-1.15, 1.7, 38.47], [-3.16, 4.89, 37.29], [-1.14, 0.01, 36.37], [-3.16, 3.94, 35.2], [-3.16, 1.58, 35.13], [-1.15, 4.77, 34.1], [-1.15, 2.41, 34.02], [-3.16, 6.33, 32.85], [-1.14, 1.46, 31.94], [-3.16, 4.65, 30.75], [-1.16, 3.16, 29.81], [-3.12, 5.6, 28.66], [-3.17, 1.62, 28.53], [-1.23, 4.74, 27.5], [-1.11, 0.72, 27.51], [-3.28, 3.15, 26.19], [-1.09, 1.77, 25.46], [-7.2, 4.61, 43.83], [-5.18, 3.37, 42.77], [-7.18, 5.6, 41.78], [-7.2, 1.6, 41.68], [-5.18, 4.8, 40.55], [-5.18, 0.79, 40.59], [-7.2, 3.19, 39.38], [-5.18, 1.7, 38.47], [-7.2, 4.89, 37.29], [-5.18, 0.01, 36.37], [-7.2, 3.94, 35.2], [-7.2, 1.58, 35.13], [-5.18, 4.77, 34.1], [-5.18, 2.41, 34.02], [-7.2, 6.33, 32.85], [-5.18, 1.46, 31.94], [-7.2, 4.65, 30.75], [-5.18, 3.13, 29.85], [-7.31, 5.68, 28.73], [-7.2, 1.64, 28.58], [-5.17, 4.65, 27.62], [-5.2, 0.61, 27.7], [-7.17, 3.14, 26.23], [-5.21, 1.34, 25.56], [-11.23, 4.61, 43.83], [-9.22, 3.37, 42.77], [-11.22, 5.6, 41.78], [-11.24, 1.6, 41.68], [-9.22, 4.8, 40.55], [-9.22, 0.79, 40.59], [-11.24, 3.19, 39.38], [-9.22, 1.7, 38.47], [-11.24, 4.89, 37.29], [-9.22, 0.01, 36.37], [-11.24, 3.94, 35.2], [-11.24, 1.58, 35.13], [-9.22, 4.77, 34.1], [-9.22, 2.41, 34.02], [-11.24, 6.33, 32.85], [-9.22, 1.46, 31.94], [-11.24, 4.65, 30.75], [-9.21, 3.16, 29.83], [-11.08, 5.68, 28.73], [-11.25, 1.61, 28.64], [-9.17, 4.82, 27.57], [-9.21, 0.84, 27.44], [-11.17, 3.25, 26.4], [-9.23, 1.84, 25.41]], "relaxed_positions_A": [[-2.13, 2.83, 6.57], [-5.19, 0.46, 6.81], [-3.11, 1.14, 7.34], [-12.1, 5.84, 8.67], [-2.26, 5.9, 8.68], [-5.28, 3.71, 8.77], [-5.29, 0.52, 10.56], [-2.28, 2.72, 10.62], [-12.11, 2.66, 10.62], [-3.04, 3.72, 12.51], [-5.31, 3.65, 12.53], [-2.27, 5.86, 12.53], [-2.27, 2.67, 14.38], [-5.31, 0.46, 14.39], [-3.04, 0.54, 14.4], [-0.01, 5.83, 16.28], [-2.28, 5.9, 16.29], [-5.3, 3.69, 16.3], [-5.3, 0.51, 18.14], [-2.28, 2.72, 18.15], [-0.01, 2.64, 18.17], [-3.05, 3.7, 20.04], [-5.32, 3.69, 20.04], [-2.24, 5.81, 19.94], [-2.34, 2.59, 21.91], [-5.36, 0.51, 21.75], [-3.11, 0.46, 21.75], [-0.35, 0.23, 23.96], [-2.41, 5.57, 23.52], [-5.26, 4.13, 24.27], [-8.19, 2.83, 6.57], [-11.25, 0.46, 6.81], [-9.16, 1.14, 7.34], [-6.05, 5.84, 8.67], [-8.32, 5.9, 8.68], [-11.33, 3.71, 8.77], [-11.35, 0.52, 10.56], [-8.33, 2.72, 10.62], [-6.06, 2.66, 10.62], [-9.1, 3.72, 12.51], [-11.37, 3.65, 12.53], [-8.33, 5.86, 12.53], [-8.33, 2.67, 14.38], [-11.37, 0.46, 14.39], [-9.1, 0.54, 14.4], [-6.07, 5.83, 16.28], [-8.34, 5.9, 16.29], [-11.36, 3.69, 16.3], [-11.36, 0.51, 18.14], [-8.34, 2.72, 18.15], [-6.07, 2.64, 18.17], [-9.09, 3.68, 20.08], [-11.37, 3.69, 20.04], [-8.47, 5.86, 20.13], [-8.28, 2.61, 21.92], [-11.4, 0.85, 22.03], [-9.15, 0.5, 22.08], [-5.89, 6.34, 23.89], [-8.08, 5.64, 23.68], [-11.21, 4.73, 24.25], [-3.18, 4.64, 43.83], [-1.16, 3.4, 42.77], [-3.16, 5.63, 41.77], [-3.18, 1.64, 41.68], [-1.16, 4.84, 40.55], [-1.16, 0.82, 40.59], [-3.18, 3.22, 39.37], [-1.16, 1.74, 38.47], [-3.18, 4.92, 37.28], [-1.16, 0.05, 36.37], [-3.18, 3.98, 35.2], [-3.18, 1.61, 35.12], [-1.16, 4.81, 34.09], [-1.16, 2.44, 34.02], [-3.18, 6.37, 32.85], [-1.16, 1.5, 31.93], [-3.18, 4.68, 30.75], [-1.2, 3.19, 29.79], [-3.1, 5.63, 28.66], [-3.19, 1.63, 28.54], [-1.32, 4.72, 27.43], [-1.1, 0.7, 27.52], [-3.3, 3.14, 26.2], [-1.11, 1.74, 25.45], [-7.21, 4.64, 43.83], [-5.19, 3.4, 42.77], [-7.2, 5.63, 41.77], [-7.22, 1.64, 41.68], [-5.2, 4.84, 40.55], [-5.2, 0.82, 40.59], [-7.22, 3.22, 39.37], [-5.2, 1.74, 38.47], [-7.22, 4.92, 37.28], [-5.2, 0.05, 36.37], [-7.22, 3.98, 35.2], [-7.22, 1.61, 35.12], [-5.2, 4.81, 34.09], [-5.2, 2.44, 34.02], [-7.22, 6.37, 32.85], [-5.2, 1.5, 31.93], [-7.22, 4.68, 30.75], [-5.2, 3.17, 29.85], [-7.25, 5.64, 28.68], [-7.21, 1.64, 28.58], [-5.21, 4.65, 27.6], [-5.18, 0.6, 27.72], [-7.17, 3.12, 26.21], [-5.23, 1.31, 25.56], [-11.25, 4.64, 43.83], [-9.23, 3.4, 42.77], [-11.24, 5.63, 41.77], [-11.26, 1.64, 41.68], [-9.24, 4.84, 40.55], [-9.24, 0.82, 40.59], [-11.25, 3.22, 39.37], [-9.24, 1.74, 38.47], [-11.25, 4.92, 37.28], [-9.24, 0.05, 36.37], [-11.26, 3.98, 35.2], [-11.26, 1.61, 35.12], [-9.24, 4.81, 34.09], [-9.24, 2.44, 34.02], [-11.25, 6.37, 32.85], [-9.24, 1.5, 31.93], [-11.26, 4.68, 30.75], [-9.22, 3.18, 29.82], [-10.75, 5.81, 28.87], [-11.28, 1.63, 28.64], [-9.15, 4.81, 27.52], [-9.12, 0.83, 27.4], [-11.2, 3.24, 26.38], [-9.26, 1.82, 25.38]], "largest_force_eV_per_A": 0.027}, "notes_on_the_results": {"warnings": ["In the slab of YCuS₂, the elements' potentials have shifted from the bulk's by amounts that differ by 0.30 eV, and their mean places its edges."]}, "run_times": ["structure search with the learned potential PET-MAD and D3 (132 atoms): 296 s on 16 vCPUs (AMD EPYC).", "r²SCAN+rVV10 potentials and edges of a bulk crystal in our DFT code, 2 runs (12 to 16 atoms): 5 to 7 s each on 16 vCPUs (AMD EPYC).", "HSE06 band edges of a bulk crystal in our DFT code, 2 runs (12 to 16 atoms): 10 to 11 s each on 16 vCPUs (AMD EPYC).", "r²SCAN+rVV10 relaxation of a slab in our DFT code, 5 runs (60 to 132 atoms): 38 to 904 s each on 16 vCPUs (AMD EPYC, Intel Xeon).", "r²SCAN+rVV10 single point of a slab in our DFT code, 5 runs (60 to 132 atoms): 40 to 275 s each on 16 vCPUs (Intel Xeon)."]}